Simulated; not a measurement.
{"material": "P6₃mc BeO(10-10) on R-3 MnTiO₃(0001)", "family": "junctions of semiconductors and insulators", "design": {"substrate": "MnTiO3", "film": "BeO", "fit": 1}, "method": "One abrupt interface between two stoichiometric slabs in vacuum, at 0 K, with the film strained to the substrate. Indices are on the axes of each space group's standard setting. Each crystal was relaxed beforehand in r²SCAN+rVV10 in VASP. The learned potential PET-MAD ranked its faces and endings, and with D3 chose the arrangement, and but for magnetic metals and some other magnets set the film's thinning and inner displacements and each slab's far face, which DFT holds as they are. r²SCAN+rVV10 in our DFT code (PAW, 480 eV, dipole correction) relaxed up to 6 Å on each side of the interface, and the same atoms of each slab alone, for up to three pairs of endings. The values are those of the pair with the highest work of separation less the cost of its two cuts, which is the potential's less what the bare slabs gain in DFT. Band edges are those of the unstrained bulk crystals in HSE06, plus any spin–orbit shift from r²SCAN in VASP, lined up by the atoms' potentials in each slab's middle, and followed to the interface along any field there.", "check_against_measurements": {"summary": "The valence offsets were compared with published measurements on 103 pairs, whatever face was measured, and the conduction offsets on 40, many of them derived from measured gaps. They were 0.91 and 0.93 eV off (root mean square). Half of the valence offsets were within 0.38 eV, but 19 missed by over 1 eV, and the worst by 3.9 eV. Sorted afterwards, those with a face that is said to be made neutral by a partly filled plane, or with a warning of a field, did no better than predicting no change, and those with a gap of over 6 eV were about 1.2 eV off. The work and the dipole are unchecked. About a fifth of the library was added after this comparison: most of its magnets, ordered alloys and semimetals, every crystal of over 24 atoms, and those with Pr, Nd or a noble gas.", "properties": {"valence offset": {"bar": "missed, with a mean error in a change of 0.92 eV, against a bar of 0.35 and 1.76 for predicting no change", "least_change_taken_as_resolved": "0.95 eV"}, "conduction offset": {"bar": "missed, with a mean error in a change of 0.70 eV, against a bar of 0.35 and 1.42 for predicting no change", "least_change_taken_as_resolved": "0.95 eV"}}}, "known_limit": "Our DFT code often warns that a k-mesh, which is shifted off Γ, lacks the crystal's symmetry. For 107 bulk crystals with that warning, the HSE06 gaps were within 0.1 eV of VASP's. Its effect on the slabs is untested.", "warnings": ["HSE06 can miss a magnet's gap by over 1 eV. It makes those of iron(III)'s and chromium(III)'s oxides too wide, and those of manganese(II)'s compounds too narrow.", "Nothing tests how far the two crystals would react in time, or whether this interface could be grown. Other faces, endings or oxygen contents can give very different values."], "substrate": {"formula": "MnTiO3", "space_group": "R-3", "lattice_lengths_A": [5.113, 5.113, 14.144], "face": "(0001)", "cells_in_the_ending": 1, "outer_planes_before_relaxing": "Mn, O₃ at 0.9 Å, Ti at 1.7 Å, Ti at 2.3 Å", "on_the_relaxed_bare_face": "each element's outermost atom lies at a depth of 0.0 Å for Mn, 0.4 Å for O and 1.2 Å for Ti", "space_group_note": "The group is that without the spins. The cell was relaxed in a magnetic order of lower symmetry.", "hse06_gap_eV": 3.36, "r2scan_rvv10_gap_without_spin_orbit_coupling_eV": 1.86, "spin_orbit_coupling_included": false, "bare_ionisation_energy_eV": 5.3, "bare_electron_affinity_eV": 1.94}, "film": {"formula": "BeO", "space_group": "P6_3mc", "lattice_lengths_A": [2.689, 2.689, 4.366], "face": "(10-10)", "cells_in_the_ending": 1, "outer_planes_before_relaxing": "BeO, BeO at 0.8 Å, BeO at 2.3 Å", "on_the_relaxed_bare_face": "each element's outermost atom lies at a depth of 0.0 Å for O and 0.2 Å for Be", "note": "The lattice lengths are the unstrained crystal's, and the bare levels the strained film's.", "hse06_gap_eV": 9.59, "r2scan_rvv10_gap_without_spin_orbit_coupling_eV": 8.51, "spin_orbit_coupling_included": false, "bare_ionisation_energy_eV": 8.49, "bare_electron_affinity_eV": -1.11}, "fit": "2 cells of BeO(10-10) on 1 of MnTiO₃(0001), with [1-21-3] along [1-210], in 22.6 Å² and 96 atoms; the film is strained by +1.4% and −4.9% in the plane and +1.0% along its normal", "values": {"valence_offset_eV": -1.43, "conduction_offset_eV": 4.81, "work_of_separation_J_per_m2": 1.39, "shortest_distance_across_A": 1.85, "interface_dipole_eV": 1.76, "alignment": "straddling (type I), with the lower conduction edge in MnTiO₃ and the higher valence edge in MnTiO₃"}, "standard_errors": {}, "definitions": {"valence_offset_eV": "The film's valence edge less the substrate's.", "conduction_offset_eV": "The film's conduction edge less the substrate's.", "work_of_separation_J_per_m2": "The energy to part the interface into two relaxed slabs, with the film still strained.", "shortest_distance_across_A": "The shortest distance between an atom of the substrate and one of the film.", "interface_dipole_eV": "How far joining raises the film's levels against the substrate's, from where a common vacuum level puts them."}, "search": ["the learned potential PET-MAD, with D3's dispersion, relaxed 32 placings, and has a work of separation of 1.72 J/m² for this one", "MnTiO₃ ends, before relaxing and in one cell of its face, in Mn, O₃ at 0.9 Å, Ti at 1.7 Å, Ti at 2.3 Å", "BeO ends, before relaxing and in one cell of its face, in BeO, BeO at 0.8 Å, BeO at 2.3 Å", "the potential has no spin, and was given Mg in place of Mn"], "other_endings": [], "bonding": "shortest distance across 1.85 Å (Be–O, the film's atom first); contacts within 1.17 times their covalent radii and 0.7 Å of both atoms' shortest: Be–O 8.8 per nm² at 1.85–1.86 Å, O–Mn 8.8 per nm² at 2.07–2.14 Å, Be–Mn 4.4 per nm² at 2.46 Å", "magnetism": ["bulk MnTiO₃ is antiferromagnetic, with 4.4 µB on Mn, which came lowest from 8 collinear starts in VASP's r²SCAN before it was relaxed, though another nearly ties with it; longer and non-collinear orders weren't tried, and the real crystal's may differ", "in our DFT code's spheres, which differ from VASP's, its magnetic atoms nearest the interface have 3.9 µB on Mn, against 3.8 µB on Mn at the bare face; inside the slab they have 4.0 µB on Mn", "MnTiO₃'s cells are counted as magnetic ones, and its slab's moments needn't cancel", "with spins started as in the bulk, the joined cell has 0.0 µB, and its parts 0.0"], "moments_of_the_structures_atoms_bohr_magnetons": [3.74, 0.04, 0.04, 0.04, 0.05, 0.01, 0.01, 0.01, 0.01, -3.94, 4.02, 0.0, 0.0, 0.0, -0.04, 0.01, -0.0, -0.0, -0.0, -4.04, 4.04, 0.0, 0.0, 0.0, -0.01, 0.01, -0.01, -0.0, -0.01, -4.0, 3.98, -0.01, -0.01, -0.01, -0.01, -0.02, -0.03, -0.01, -0.03, -3.91, 0.0, -0.0, -0.0, 0.0, 0.0, -0.0, 0.0, 0.0, 0.0, 0.0, 0.0, 0.0, 0.0, -0.0, 0.0, -0.0, -0.0, -0.0, -0.0, -0.0, -0.0, -0.0, -0.0, -0.0, -0.0, -0.0, -0.0, -0.04, 0.0, -0.0, 0.0, 0.0, 0.0, -0.0, 0.0, 0.0, 0.0, 0.0, 0.0, 0.0, 0.0, -0.0, 0.0, -0.0, -0.0, -0.0, -0.0, -0.0, -0.0, -0.0, -0.0, -0.0, 0.0, -0.01, -0.0, -0.05], "structure": {"cell_A": [[5.113, 0.0, 0.0], [-2.556, 4.428, 0.0], [0.0, 0.0, 48.0]], "symbols": "Mn O O O Ti Ti O O O Mn Mn O O O Ti Ti O O O Mn Mn O O O Ti Ti O O O Mn Mn O O O Ti Ti O O O Mn Be O Be O Be O Be O Be O Be O Be O Be O Be O Be O Be O Be O Be O Be O Be O Be O Be O Be O Be O Be O Be O Be O Be O Be O Be O Be O Be O Be O", "substrate_atoms": 40, "positions_from_the_learned_potential_A": [[2.55, 4.43, 7.39], [1.65, 2.77, 7.67], [4.13, 1.61, 7.66], [1.88, 0.04, 7.67], [-0.0, 2.95, 8.47], [2.55, 1.48, 8.98], [0.86, 1.61, 9.84], [-1.59, 2.87, 9.84], [0.73, 4.37, 9.83], [-0.0, 0.0, 10.77], [-0.0, 2.95, 11.34], [4.24, 1.29, 12.24], [1.56, 0.11, 12.24], [1.88, 3.02, 12.24], [2.56, 1.48, 13.07], [2.56, 4.43, 13.62], [3.43, 0.18, 14.45], [1.0, 1.36, 14.45], [3.24, 2.88, 14.45], [0.0, 2.95, 15.35], [2.56, 1.48, 16.05], [-0.88, 4.24, 16.95], [1.56, 3.07, 16.95], [-0.68, 1.55, 16.95], [2.56, 4.43, 17.78], [0.0, 2.95, 18.33], [-1.68, 3.14, 19.17], [1.0, 4.31, 19.17], [0.68, 1.41, 19.17], [2.55, 1.48, 20.02], [0.01, 0.0, 20.67], [1.62, 2.8, 21.5], [4.2, 1.52, 21.64], [1.9, 0.14, 21.52], [-0.05, 3.01, 22.44], [2.52, 1.56, 22.86], [0.95, 1.88, 23.87], [-1.71, 3.04, 23.42], [3.03, 0.08, 23.94], [5.03, 0.14, 24.28], [3.46, 2.11, 40.36], [2.18, 1.37, 40.61], [1.05, 2.19, 39.93], [-0.39, 1.36, 39.85], [2.94, 3.29, 38.24], [1.53, 2.47, 38.29], [1.69, 1.09, 37.5], [0.25, 0.25, 37.47], [3.6, 2.19, 35.93], [2.16, 1.36, 35.95], [1.04, 2.19, 35.14], [-0.39, 1.36, 35.12], [2.96, 3.29, 33.58], [1.52, 2.47, 33.6], [1.68, 1.08, 32.79], [0.25, 0.25, 32.77], [3.6, 2.19, 31.23], [2.16, 1.36, 31.24], [1.04, 2.19, 30.44], [-0.39, 1.36, 30.42], [2.96, 3.29, 28.89], [1.52, 2.46, 28.88], [0.38, 3.27, 28.08], [-1.05, 2.47, 28.08], [3.58, 2.22, 26.48], [2.17, 1.36, 26.46], [0.94, 2.1, 25.75], [-0.41, 1.32, 25.87], [2.18, 4.32, 40.36], [0.91, 3.58, 40.61], [-0.23, 4.4, 39.93], [-1.67, 3.58, 39.85], [4.22, 1.07, 38.24], [2.81, 0.26, 38.29], [0.41, 3.3, 37.5], [-1.03, 2.47, 37.47], [2.32, 4.4, 35.93], [0.88, 3.57, 35.95], [-0.24, 4.4, 35.14], [-1.67, 3.57, 35.12], [4.24, 1.08, 33.58], [2.8, 0.25, 33.6], [0.4, 3.29, 32.79], [-1.03, 2.46, 32.77], [2.32, 4.4, 31.23], [0.88, 3.57, 31.24], [-0.24, 4.4, 30.44], [-1.67, 3.57, 30.42], [4.23, 1.09, 28.89], [2.8, 0.25, 28.87], [1.69, 1.08, 28.07], [0.25, 0.26, 28.14], [2.34, 4.4, 26.66], [0.91, 3.54, 26.49], [-0.21, 4.37, 25.72], [-1.64, 3.66, 25.82]], "relaxed_positions_A": [[2.55, 4.43, 7.39], [1.65, 2.77, 7.67], [4.13, 1.61, 7.66], [1.88, 0.04, 7.67], [-0.0, 2.95, 8.47], [2.55, 1.48, 8.98], [0.86, 1.61, 9.84], [-1.59, 2.87, 9.84], [0.73, 4.37, 9.83], [-0.0, 0.0, 10.77], [-0.0, 2.95, 11.34], [4.24, 1.29, 12.24], [1.56, 0.11, 12.24], [1.88, 3.02, 12.24], [2.56, 1.48, 13.07], [2.56, 4.43, 13.62], [3.43, 0.18, 14.45], [1.0, 1.36, 14.45], [3.24, 2.88, 14.45], [0.0, 2.95, 15.35], [2.56, 1.48, 16.05], [-0.88, 4.24, 16.95], [1.56, 3.07, 16.95], [-0.68, 1.55, 16.95], [2.56, 4.43, 17.78], [0.0, 2.95, 18.33], [-1.68, 3.14, 19.17], [1.0, 4.31, 19.17], [0.68, 1.41, 19.17], [2.55, 1.47, 20.01], [0.02, -0.01, 20.75], [1.61, 2.78, 21.58], [4.22, 1.52, 21.74], [1.93, 0.12, 21.6], [-0.03, 3.02, 22.58], [2.52, 1.56, 22.9], [0.98, 1.95, 23.97], [-1.69, 3.02, 23.5], [2.95, 0.09, 24.04], [5.0, 0.15, 24.26], [3.45, 2.11, 40.44], [2.18, 1.37, 40.69], [1.04, 2.19, 40.01], [-0.4, 1.36, 39.93], [2.94, 3.29, 38.31], [1.52, 2.47, 38.36], [1.68, 1.09, 37.58], [0.24, 0.26, 37.55], [3.59, 2.19, 36.01], [2.16, 1.36, 36.03], [1.03, 2.19, 35.22], [-0.4, 1.36, 35.2], [2.95, 3.3, 33.65], [1.52, 2.47, 33.67], [1.67, 1.08, 32.86], [0.24, 0.25, 32.84], [3.59, 2.19, 31.3], [2.16, 1.36, 31.32], [1.03, 2.19, 30.51], [-0.4, 1.36, 30.49], [2.96, 3.29, 28.96], [1.52, 2.47, 28.95], [0.38, 3.28, 28.14], [-1.05, 2.47, 28.15], [3.58, 2.22, 26.56], [2.17, 1.37, 26.53], [0.95, 2.13, 25.81], [-0.41, 1.34, 25.93], [2.18, 4.33, 40.44], [0.9, 3.59, 40.69], [-0.24, 4.41, 40.01], [-1.67, 3.58, 39.93], [4.21, 1.08, 38.31], [2.8, 0.26, 38.36], [0.4, 3.3, 37.58], [-1.04, 2.47, 37.55], [2.31, 4.4, 36.01], [0.88, 3.58, 36.03], [-0.25, 4.4, 35.22], [-1.68, 3.57, 35.2], [4.23, 1.08, 33.65], [2.8, 0.25, 33.67], [0.39, 3.3, 32.86], [-1.04, 2.47, 32.84], [2.31, 4.4, 31.3], [0.88, 3.58, 31.32], [-0.25, 4.4, 30.51], [-1.68, 3.57, 30.49], [4.23, 1.09, 28.96], [2.8, 0.25, 28.94], [1.68, 1.08, 28.14], [0.25, 0.26, 28.2], [2.33, 4.4, 26.71], [0.9, 3.55, 26.56], [-0.22, 4.38, 25.79], [-1.64, 3.66, 25.9]], "largest_force_eV_per_A": 0.062}, "run_times": ["structure search with the learned potential PET-MAD and D3 (96 atoms): 191 s on 16 vCPUs (AMD EPYC).", "r²SCAN+rVV10 potentials and edges of a bulk crystal in our DFT code, 2 runs (4 to 10 atoms): 3 to 14 s each on 16 vCPUs (AMD EPYC).", "HSE06 band edges of a bulk crystal in our DFT code, 2 runs (4 to 10 atoms): 4 to 20 s each on 16 vCPUs (AMD EPYC).", "r²SCAN+rVV10 relaxation of a slab in our DFT code, 3 runs (40 to 96 atoms): 42 to 386 s each on 16 vCPUs (AMD EPYC).", "r²SCAN+rVV10 single point of a slab in our DFT code, 3 runs (40 to 96 atoms): 28 to 162 s each on 16 vCPUs (AMD EPYC, Intel Xeon)."]}